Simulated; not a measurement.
{"series": "Adsorption of chlorinating gases on TiN(111), with a full layer of O in the places of the next N", "what_changes": "the gas", "about": "These values are gathered from the members' own records, and the series may have further members that aren't given here. A pair of members is compared in the methods that have both. The methods disagree on it if two put it in opposite orders, each by more than any stated margin, and it's otherwise too close to tell if one is within that margin. Signs are counted likewise. A percentage is null where the mean size is within the margin. Agreement between methods doesn't show that they're right.", "quantities": [{"quantity": "adsorption energy, in eV", "methods_and_checks": ["Plane-wave PAW DFT, with one adsorbate in a periodic slab's cell. A learned potential proposed the poses, r²SCAN+rVV10 relaxed the best, and the other functionals took its lowest structure, which they relaxed again on metals and left as it was elsewhere, so another form may be lower in them. Each value is for the lowest structure found in which the adsorbate stays whole, counted from the clean slab and the free adsorbate, and is negative for binding. A member that reacted in every start, or in effect in its lowest structure, is missing. Reactions weren't searched for and no barrier was calculated, so a member with no remark on a lower product may be only metastable too. Members can also differ in their cell, as each one's coverage shows, and unlike surfaces in their slab's thickness and in how fully they're ended."], "members": [{"member": "HCl", "note": "1.1 per nm²; hydrogen-bonded; its class is unchecked against measurements", "r²SCAN+rVV10": -0.19, "rev-vdW-DF2": -0.17, "vdW-DF2": -0.19}, {"member": "Cl2", "note": "1.1 per nm²; no bond to the surface; the search also met a lower product of a reaction, at -3.56 eV in r²SCAN+rVV10; its class is unchecked against measurements", "r²SCAN+rVV10": -0.25, "rev-vdW-DF2": -0.2, "vdW-DF2": -0.23}, {"member": "BCl3", "note": "1.1 per nm²; no bond to the surface; its class is unchecked against measurements", "r²SCAN+rVV10": -0.4, "rev-vdW-DF2": -0.34, "vdW-DF2": -0.38}], "agreement": {"margin": 0.05, "all methods": {"on_each_member's_sign": {"agree": 3, "disagree": 0}, "on_each_pair's_order": {"agree": 2, "disagree": 0, "too_close_to_tell": 1}}, "rev-vdW-DF2 against r²SCAN+rVV10": {"on_each_member's_sign": {"agree": 3, "disagree": 0}, "on_each_pair's_order": {"agree": 2, "disagree": 0, "too_close_to_tell": 1}, "mean_difference": 0.0433, "mean_absolute_difference_as_percent_of_the_mean_size": 15.5, "mean_absolute_difference_in_changes_between_members_as_percent_of_their_mean_size": 19.0}, "vdW-DF2 against r²SCAN+rVV10": {"on_each_member's_sign": {"agree": 3, "disagree": 0}, "on_each_pair's_order": {"agree": 2, "disagree": 0, "too_close_to_tell": 1}, "mean_difference": 0.0133, "mean_absolute_difference_as_percent_of_the_mean_size": 4.8, "mean_absolute_difference_in_changes_between_members_as_percent_of_their_mean_size": 9.5}}}]}